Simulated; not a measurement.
{"material": "P6₃/mmc MoSe₂(0001) on F-43m ZnTe(110)", "family": "junctions of semiconductors and insulators", "design": {"substrate": "ZnTe", "film": "MoSe2", "fit": 1}, "method": "One abrupt interface between two stoichiometric slabs in vacuum, at 0 K, with the film strained to the substrate. Indices are on the axes of each space group's standard setting. Each crystal was relaxed beforehand in r²SCAN+rVV10 in VASP. The learned potential PET-MAD ranked its faces and endings, and with D3 chose the arrangement, and but for magnetic metals and some other magnets set the film's thinning and inner displacements and each slab's far face, which DFT holds as they are. r²SCAN+rVV10 in our DFT code (PAW, 480 eV, dipole correction) relaxed up to 6 Å on each side of the interface, and the same atoms of each slab alone, for up to three pairs of endings. The values are those of the pair with the highest work of separation less the cost of its two cuts, which is the potential's less what the bare slabs gain in DFT. Band edges are those of the unstrained bulk crystals in HSE06, plus any spin–orbit shift from r²SCAN in VASP, lined up by the atoms' potentials in each slab's middle, and followed to the interface along any field there.", "check_against_measurements": {"summary": "The valence offsets were compared with published measurements on 103 pairs, whatever face was measured, and the conduction offsets on 40, many of them derived from measured gaps. They were 0.91 and 0.93 eV off (root mean square). Half of the valence offsets were within 0.38 eV, but 19 missed by over 1 eV, and the worst by 3.9 eV. Sorted afterwards, those with a face that is said to be made neutral by a partly filled plane, or with a warning of a field, did no better than predicting no change, and those with a gap of over 6 eV were about 1.2 eV off. The work and the dipole are unchecked. About a fifth of the library was added after this comparison: most of its magnets, ordered alloys and semimetals, every crystal of over 24 atoms, and those with Pr, Nd or a noble gas.", "properties": {"valence offset": {"bar": "missed, with a mean error in a change of 0.92 eV, against a bar of 0.35 and 1.76 for predicting no change", "least_change_taken_as_resolved": "0.95 eV"}, "conduction offset": {"bar": "missed, with a mean error in a change of 0.70 eV, against a bar of 0.35 and 1.42 for predicting no change", "least_change_taken_as_resolved": "0.95 eV"}}}, "known_limit": "Our DFT code often warns that a k-mesh, which is shifted off Γ, lacks the crystal's symmetry. For 107 bulk crystals with that warning, the HSE06 gaps were within 0.1 eV of VASP's. Its effect on the slabs is untested.", "warnings": ["Nothing tests how far the two crystals would react in time, or whether this interface could be grown. Other faces, endings or oxygen contents can give very different values."], "substrate": {"formula": "ZnTe", "space_group": "F-43m", "lattice_lengths_A": [6.085, 6.085, 6.085], "face": "(110)", "cells_in_the_ending": 1, "outer_planes_before_relaxing": "ZnTe, ZnTe at 2.2 Å", "on_the_relaxed_bare_face": "each element's outermost atom lies at a depth of 0.0 Å for Te and 0.7 Å for Zn", "hse06_gap_eV": 2.03, "r2scan_rvv10_gap_without_spin_orbit_coupling_eV": 1.83, "spin_orbit_coupling_included": true, "bare_ionisation_energy_eV": 5.37, "bare_electron_affinity_eV": 3.34}, "film": {"formula": "MoSe2", "space_group": "P6_3/mmc", "lattice_lengths_A": [3.31, 3.31, 13.126], "face": "(0001)", "cells_in_the_ending": 1, "outer_planes_before_relaxing": "Se, Mo at 1.7 Å", "on_the_relaxed_bare_face": "each element's outermost atom lies at a depth of 0.0 Å for Se and 1.7 Å for Mo", "note": "The lattice lengths are the unstrained crystal's, and the bare levels the strained film's.", "hse06_gap_eV": 1.4, "r2scan_rvv10_gap_without_spin_orbit_coupling_eV": 1.0, "spin_orbit_coupling_included": true, "bare_ionisation_energy_eV": 5.39, "bare_electron_affinity_eV": 3.99}, "fit": "11 cells of MoSe₂(0001) on 4 of ZnTe(110), with [5-4-10] along [1-10], in 104.7 Å² and 204 atoms; the film is strained by +3.5% and −3.0% in the plane and +0.3% along its normal", "values": {"valence_offset_eV": 0.06, "conduction_offset_eV": -0.58, "work_of_separation_J_per_m2": 0.21, "shortest_distance_across_A": 3.61, "interface_dipole_eV": 0.08, "alignment": "between types I and II, as the two valence edges are nearly level"}, "standard_errors": {}, "definitions": {"valence_offset_eV": "The film's valence edge less the substrate's.", "conduction_offset_eV": "The film's conduction edge less the substrate's.", "work_of_separation_J_per_m2": "The energy to part the interface into two relaxed slabs, with the film still strained.", "shortest_distance_across_A": "The shortest distance between an atom of the substrate and one of the film.", "interface_dipole_eV": "How far joining raises the film's levels against the substrate's, from where a common vacuum level puts them."}, "search": ["the learned potential PET-MAD, with D3's dispersion, relaxed 32 placings, and has a work of separation of 0.23 J/m² for this one", "ZnTe ends, before relaxing and in one cell of its face, in ZnTe, ZnTe at 2.2 Å", "MoSe₂ ends, before relaxing and in one cell of its face, in Se, Mo at 1.7 Å"], "other_endings": [], "bonding": "shortest distance across 3.61 Å (Se–Te, the film's atom first); contacts within 1.17 times their covalent radii and 0.7 Å of both atoms' shortest: none", "structure": {"cell_A": [[8.606, 0.0, 0.0], [0.0, 12.171, 0.0], [0.0, 0.0, 57.6]], "symbols": "Zn Te Zn Te Zn Te Zn Te Zn Te Zn Te Zn Te Zn Te Zn Te Zn Te Zn Te Zn Te Zn Te Zn Te Zn Te Zn Te Zn Te Zn Te Zn Te Zn Te Zn Te Zn Te Zn Te Zn Te Zn Te Zn Te Zn Te Zn Te Zn Te Zn Te Zn Te Zn Te Zn Te Zn Te Zn Te Zn Te Se Mo Se Se Mo Se Se Mo Se Se Mo Se Se Mo Se Se Mo Se Se Mo Se Se Mo Se Se Mo Se Se Mo Se Se Mo Se Se Mo Se Se Mo Se Se Mo Se Se Mo Se Se Mo Se Se Mo Se Se Mo Se Se Mo Se Se Mo Se Se Mo Se Se Mo Se Se Mo Se Se Mo Se Se Mo Se Se Mo Se Se Mo Se Se Mo Se Se Mo Se Se Mo Se Se Mo Se Se Mo Se Se Mo Se Se Mo Se Se Mo Se Se Mo Se Se Mo Se Se Mo Se Se Mo Se Se Mo Se Se Mo Se Se Mo Se Se Mo Se Se Mo Se", "substrate_atoms": 72, "positions_from_the_learned_potential_A": [[8.6, 11.7, 7.47], [2.15, 4.4, 6.74], [2.15, 3.06, 9.0], [8.6, 1.53, 9.11], [0.0, 6.07, 11.25], [2.15, 4.55, 11.21], [2.15, 3.04, 13.38], [0.0, 1.52, 13.38], [0.0, 0.0, 15.53], [2.15, 4.56, 15.53], [2.15, 3.04, 17.68], [0.0, 1.52, 17.68], [0.01, 0.0, 19.82], [2.15, 4.54, 19.85], [2.17, 3.07, 22.06], [0.0, 1.54, 21.97], [8.57, 11.73, 23.61], [2.2, 4.46, 24.29], [8.6, 5.62, 7.47], [2.15, 10.49, 6.74], [2.15, 9.14, 9.0], [8.6, 7.61, 9.11], [0.0, 12.16, 11.25], [2.15, 10.63, 11.21], [2.15, 9.13, 13.38], [0.0, 7.61, 13.38], [0.0, 6.09, 15.53], [2.15, 10.65, 15.53], [2.15, 9.13, 17.68], [0.0, 7.61, 17.68], [8.61, 6.06, 19.8], [2.16, 10.65, 19.83], [2.14, 9.15, 22.02], [8.61, 7.61, 21.94], [0.03, 5.66, 23.62], [2.11, 10.48, 24.28], [4.3, 11.7, 7.47], [6.45, 4.4, 6.74], [6.45, 3.06, 9.0], [4.3, 1.53, 9.11], [4.3, 6.07, 11.25], [6.45, 4.55, 11.21], [6.45, 3.04, 13.38], [4.3, 1.52, 13.38], [4.3, 0.0, 15.53], [6.45, 4.56, 15.53], [6.45, 3.04, 17.68], [4.3, 1.52, 17.68], [4.31, 12.17, 19.82], [6.45, 4.54, 19.85], [6.45, 3.07, 22.06], [4.31, 1.52, 21.98], [4.28, 11.71, 23.65], [6.48, 4.44, 24.31], [4.3, 5.62, 7.47], [6.45, 10.49, 6.74], [6.45, 9.14, 9.0], [4.3, 7.61, 9.11], [4.3, 12.16, 11.25], [6.45, 10.63, 11.21], [6.45, 9.13, 13.38], [4.3, 7.61, 13.38], [4.3, 6.09, 15.53], [6.45, 10.65, 15.53], [6.45, 9.13, 17.68], [4.3, 7.61, 17.68], [4.3, 6.07, 19.8], [6.46, 10.65, 19.83], [6.46, 9.15, 22.01], [4.3, 7.63, 21.93], [4.35, 5.68, 23.6], [6.44, 10.46, 24.28], [3.29, 3.28, 50.86], [4.57, 4.75, 49.21], [3.29, 3.28, 47.56], [4.58, 4.72, 44.24], [3.29, 3.25, 42.59], [4.57, 4.72, 40.93], [3.28, 3.26, 37.67], [4.57, 4.73, 36.01], [3.29, 3.26, 34.36], [4.57, 4.7, 31.03], [3.29, 3.22, 29.39], [4.57, 4.69, 27.74], [5.64, 1.06, 50.86], [6.92, 2.53, 49.21], [5.64, 1.06, 47.56], [6.92, 2.51, 44.24], [5.64, 1.04, 42.59], [6.92, 2.51, 40.93], [5.63, 1.05, 37.67], [6.91, 2.52, 36.01], [5.63, 1.05, 34.36], [6.91, 2.49, 31.05], [5.63, 1.02, 29.41], [6.92, 2.47, 27.75], [0.16, 2.17, 50.86], [1.44, 3.64, 49.21], [0.17, 2.17, 47.56], [1.45, 3.62, 44.24], [0.16, 2.15, 42.59], [1.44, 3.62, 40.93], [0.15, 2.15, 37.67], [1.44, 3.62, 36.01], [0.16, 2.15, 34.36], [1.44, 3.59, 31.04], [0.15, 2.11, 29.41], [1.43, 3.57, 27.76], [4.86, 9.91, 50.86], [6.14, 11.38, 49.21], [4.86, 9.92, 47.56], [6.14, 11.36, 44.24], [4.86, 9.89, 42.59], [6.14, 11.36, 40.93], [4.85, 9.9, 37.67], [6.13, 11.37, 36.01], [4.85, 9.9, 34.36], [6.14, 11.34, 31.06], [4.86, 9.86, 29.41], [6.13, 11.34, 27.77], [7.99, 11.02, 50.86], [0.66, 0.32, 49.21], [7.99, 11.02, 47.56], [0.66, 0.3, 44.24], [7.99, 11.0, 42.59], [0.66, 0.3, 40.93], [7.98, 11.0, 37.67], [0.65, 0.3, 36.01], [7.98, 11.0, 34.36], [0.66, 0.26, 31.05], [7.99, 10.97, 29.4], [0.66, 0.27, 27.74], [2.51, 12.13, 50.86], [3.79, 1.43, 49.21], [2.51, 12.13, 47.56], [3.79, 1.41, 44.24], [2.51, 12.11, 42.59], [3.79, 1.4, 40.93], [2.5, 12.11, 37.67], [3.78, 1.41, 36.01], [2.5, 12.11, 34.36], [3.78, 1.38, 31.05], [2.51, 12.08, 29.4], [3.79, 1.37, 27.74], [4.08, 6.59, 50.86], [5.36, 8.06, 49.21], [4.08, 6.6, 47.56], [5.36, 8.04, 44.24], [4.08, 6.57, 42.59], [5.36, 8.04, 40.93], [4.07, 6.58, 37.67], [5.35, 8.05, 36.01], [4.07, 6.58, 34.36], [5.36, 8.0, 31.04], [4.07, 6.54, 29.38], [5.36, 8.02, 27.73], [7.21, 7.7, 50.86], [8.49, 9.17, 49.21], [7.21, 7.7, 47.56], [8.49, 9.15, 44.24], [7.2, 7.68, 42.59], [8.49, 9.15, 40.93], [7.2, 7.68, 37.67], [8.48, 9.15, 36.01], [7.2, 7.69, 34.36], [8.48, 9.11, 31.04], [7.2, 7.65, 29.39], [8.49, 9.12, 27.74], [1.73, 8.81, 50.86], [3.01, 10.28, 49.21], [1.73, 8.81, 47.56], [3.01, 10.26, 44.24], [1.73, 8.79, 42.59], [3.01, 10.26, 40.93], [1.72, 8.79, 37.67], [3.0, 10.26, 36.01], [1.72, 8.79, 34.36], [3.01, 10.22, 31.05], [1.73, 8.75, 29.39], [3.03, 10.22, 27.77], [6.42, 4.38, 50.86], [7.7, 5.85, 49.21], [6.42, 4.38, 47.56], [7.7, 5.83, 44.24], [6.42, 4.36, 42.59], [7.7, 5.83, 40.93], [6.41, 4.36, 37.67], [7.7, 5.84, 36.01], [6.41, 4.37, 34.36], [7.7, 5.8, 31.03], [6.42, 4.33, 29.38], [7.71, 5.8, 27.73], [0.95, 5.49, 50.86], [2.23, 6.96, 49.21], [0.95, 5.49, 47.56], [2.23, 6.94, 44.24], [0.95, 5.47, 42.59], [2.23, 6.94, 40.93], [0.94, 5.47, 37.67], [2.22, 6.94, 36.01], [0.94, 5.47, 34.36], [2.23, 6.9, 31.04], [0.94, 5.44, 29.39], [2.22, 6.91, 27.73]], "relaxed_positions_A": [[8.6, 11.7, 7.47], [2.15, 4.4, 6.74], [2.15, 3.06, 9.0], [8.6, 1.53, 9.11], [0.0, 6.07, 11.25], [2.15, 4.55, 11.21], [2.15, 3.04, 13.38], [0.0, 1.52, 13.38], [0.0, 0.0, 15.53], [2.15, 4.56, 15.53], [2.15, 3.04, 17.68], [0.0, 1.52, 17.68], [0.01, 0.0, 19.82], [2.15, 4.54, 19.85], [2.16, 3.07, 22.07], [-0.0, 1.54, 21.97], [8.57, 11.73, 23.61], [2.19, 4.45, 24.3], [8.6, 5.62, 7.47], [2.15, 10.49, 6.74], [2.15, 9.14, 9.0], [8.6, 7.61, 9.11], [0.0, 12.16, 11.25], [2.15, 10.63, 11.21], [2.15, 9.13, 13.38], [0.0, 7.61, 13.38], [0.0, 6.09, 15.53], [2.15, 10.65, 15.53], [2.15, 9.13, 17.68], [0.0, 7.61, 17.68], [8.6, 6.06, 19.8], [2.15, 10.64, 19.84], [2.14, 9.15, 22.03], [8.61, 7.61, 21.94], [0.02, 5.66, 23.62], [2.11, 10.48, 24.29], [4.3, 11.7, 7.47], [6.45, 4.4, 6.74], [6.45, 3.06, 9.0], [4.3, 1.53, 9.11], [4.3, 6.07, 11.25], [6.45, 4.55, 11.21], [6.45, 3.04, 13.38], [4.3, 1.52, 13.38], [4.3, 0.0, 15.53], [6.45, 4.56, 15.53], [6.45, 3.04, 17.68], [4.3, 1.52, 17.68], [4.31, 12.17, 19.82], [6.45, 4.54, 19.85], [6.45, 3.07, 22.07], [4.31, 1.52, 21.98], [4.28, 11.71, 23.63], [6.47, 4.43, 24.32], [4.3, 5.62, 7.47], [6.45, 10.49, 6.74], [6.45, 9.14, 9.0], [4.3, 7.61, 9.11], [4.3, 12.16, 11.25], [6.45, 10.63, 11.21], [6.45, 9.13, 13.38], [4.3, 7.61, 13.38], [4.3, 6.09, 15.53], [6.45, 10.65, 15.53], [6.45, 9.13, 17.68], [4.3, 7.61, 17.68], [4.3, 6.07, 19.8], [6.46, 10.65, 19.84], [6.46, 9.15, 22.03], [4.3, 7.63, 21.93], [4.34, 5.68, 23.6], [6.44, 10.46, 24.29], [3.32, 3.24, 50.74], [4.6, 4.71, 49.08], [3.32, 3.24, 47.44], [4.6, 4.69, 44.12], [3.32, 3.22, 42.47], [4.6, 4.69, 40.81], [3.31, 3.23, 37.55], [4.6, 4.7, 35.89], [3.31, 3.23, 34.24], [4.57, 4.7, 31.05], [3.28, 3.22, 29.4], [4.57, 4.69, 27.74], [5.67, 1.03, 50.74], [6.95, 2.5, 49.08], [5.67, 1.03, 47.44], [6.95, 2.48, 44.12], [5.67, 1.01, 42.47], [6.95, 2.48, 40.81], [5.66, 1.01, 37.55], [6.94, 2.48, 35.89], [5.66, 1.01, 34.24], [6.91, 2.49, 31.07], [5.63, 1.02, 29.42], [6.92, 2.47, 27.76], [0.19, 2.14, 50.74], [1.47, 3.61, 49.08], [0.19, 2.14, 47.44], [1.47, 3.59, 44.12], [0.19, 2.12, 42.47], [1.47, 3.58, 40.81], [0.18, 2.12, 37.55], [1.47, 3.59, 35.89], [0.18, 2.12, 34.24], [1.44, 3.59, 31.06], [0.15, 2.11, 29.42], [1.43, 3.57, 27.77], [4.89, 9.88, 50.74], [6.17, 11.35, 49.08], [4.89, 9.88, 47.44], [6.17, 11.33, 44.12], [4.89, 9.86, 42.47], [6.17, 11.33, 40.81], [4.88, 9.86, 37.55], [6.16, 11.34, 35.89], [4.88, 9.87, 34.24], [6.14, 11.33, 31.07], [4.86, 9.86, 29.42], [6.13, 11.35, 27.78], [8.02, 10.99, 50.74], [0.69, 0.29, 49.08], [8.02, 10.99, 47.44], [0.69, 0.27, 44.12], [8.02, 10.97, 42.47], [0.69, 0.27, 40.81], [8.01, 10.97, 37.55], [0.68, 0.27, 35.89], [8.01, 10.97, 34.24], [0.66, 0.26, 31.06], [7.99, 10.97, 29.41], [0.66, 0.27, 27.75], [2.54, 12.09, 50.74], [3.82, 1.39, 49.08], [2.54, 12.1, 47.44], [3.82, 1.37, 44.12], [2.54, 12.07, 42.47], [3.82, 1.37, 40.81], [2.53, 12.08, 37.55], [3.81, 1.38, 35.89], [2.53, 12.08, 34.24], [3.78, 1.38, 31.06], [2.51, 12.08, 29.41], [3.79, 1.37, 27.75], [4.1, 6.56, 50.74], [5.38, 8.03, 49.08], [4.11, 6.56, 47.44], [5.39, 8.01, 44.12], [4.1, 6.54, 42.47], [5.38, 8.01, 40.81], [4.09, 6.55, 37.55], [5.38, 8.02, 35.89], [4.1, 6.55, 34.24], [5.36, 8.0, 31.06], [4.07, 6.55, 29.4], [5.35, 8.02, 27.74], [7.23, 7.67, 50.74], [8.51, 9.14, 49.08], [7.24, 7.67, 47.44], [8.52, 9.12, 44.12], [7.23, 7.65, 42.47], [8.51, 9.12, 40.81], [7.22, 7.65, 37.55], [8.51, 9.12, 35.89], [7.23, 7.65, 34.24], [8.48, 9.12, 31.06], [7.2, 7.65, 29.4], [8.49, 9.12, 27.74], [1.76, 8.77, 50.74], [3.04, 10.24, 49.08], [1.76, 8.78, 47.44], [3.04, 10.22, 44.12], [1.76, 8.75, 42.47], [3.04, 10.22, 40.81], [1.75, 8.76, 37.55], [3.03, 10.23, 35.89], [1.75, 8.76, 34.24], [3.01, 10.22, 31.06], [1.73, 8.76, 29.4], [3.02, 10.23, 27.77], [6.45, 4.35, 50.74], [7.73, 5.82, 49.08], [6.45, 4.35, 47.44], [7.73, 5.8, 44.12], [6.45, 4.33, 42.47], [7.73, 5.8, 40.81], [6.44, 4.33, 37.55], [7.72, 5.8, 35.89], [6.44, 4.33, 34.24], [7.7, 5.8, 31.05], [6.42, 4.33, 29.39], [7.71, 5.8, 27.74], [0.98, 5.46, 50.74], [2.26, 6.93, 49.08], [0.98, 5.46, 47.44], [2.26, 6.9, 44.12], [0.97, 5.43, 42.47], [2.26, 6.9, 40.81], [0.96, 5.44, 37.55], [2.25, 6.91, 35.89], [0.97, 5.44, 34.24], [2.23, 6.9, 31.05], [0.94, 5.44, 29.4], [2.22, 6.91, 27.74]], "largest_force_eV_per_A": 0.038}, "run_times": ["structure search with the learned potential PET-MAD and D3 (204 atoms): 285 s on 16 vCPUs (AMD EPYC).", "r²SCAN+rVV10 potentials and edges of a bulk crystal in our DFT code, 2 runs (2 to 6 atoms): 4 to 5 s each on 16 vCPUs (AMD EPYC).", "HSE06 band edges of a bulk crystal in our DFT code, 2 runs (2 to 6 atoms): 9 to 26 s each on 16 vCPUs (AMD EPYC, Intel Xeon).", "r²SCAN+rVV10 relaxation of a slab in our DFT code, 3 runs (72 to 204 atoms): 60 to 645 s each on 16 vCPUs (AMD EPYC).", "r²SCAN+rVV10 single point of a slab in our DFT code, 3 runs (72 to 204 atoms): 50 to 670 s each on 16 vCPUs (AMD EPYC)."]}